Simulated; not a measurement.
{"material": "R-3m Ge₄As₂Te₇(0001) on Pm-3m Mg₃NF₃(100)", "family": "junctions of semiconductors and insulators", "design": {"substrate": "Mg3NF3", "film": "Ge4As2Te7", "fit": 1}, "method": "One abrupt interface between two stoichiometric slabs in vacuum, at 0 K, with the film strained to the substrate. Indices are on the axes of each space group's standard setting. Each crystal was relaxed beforehand in r²SCAN+rVV10 in VASP. The learned potential PET-MAD ranked its faces and endings, and with D3 chose the arrangement, and but for magnetic metals and some other magnets set the film's thinning and inner displacements and each slab's far face, which DFT holds as they are. r²SCAN+rVV10 in our DFT code (PAW, 480 eV, dipole correction) relaxed up to 6 Å on each side of the interface, and the same atoms of each slab alone, for up to three pairs of endings. The values are those of the pair with the highest work of separation less the cost of its two cuts, which is the potential's less what the bare slabs gain in DFT. Band edges are those of the unstrained bulk crystals in HSE06, plus any spin–orbit shift, lined up by the atoms' potentials in each slab's middle, and followed to the interface along any field there. The spin–orbit shifts of Ge₄As₂Te₇ are HSE06's own, on that build. They're how far the whole zone's edges move, against the mean potential, when the coupling is turned on.", "check_against_measurements": {"summary": "The valence offsets were compared with published measurements on 103 pairs, whatever face was measured, and the conduction offsets on 40, many of them derived from measured gaps. They were 0.91 and 0.93 eV off (root mean square). Half of the valence offsets were within 0.38 eV, but 19 missed by over 1 eV, and the worst by 3.9 eV. Sorted afterwards, those with a face that is said to be made neutral by a partly filled plane, or with a warning of a field, did no better than predicting no change, and those with a gap of over 6 eV were about 1.2 eV off. The work and the dipole are unchecked. About a fifth of the library was added after this comparison: most of its magnets, ordered alloys and semimetals, every crystal of over 24 atoms, and those with Pr, Nd or a noble gas.", "properties": {"valence offset": {"bar": "missed, with a mean error in a change of 0.92 eV, against a bar of 0.35 and 1.76 for predicting no change", "least_change_taken_as_resolved": "0.95 eV"}, "conduction offset": {"bar": "missed, with a mean error in a change of 0.70 eV, against a bar of 0.35 and 1.42 for predicting no change", "least_change_taken_as_resolved": "0.95 eV"}}}, "known_limit": "Our DFT code often warns that a k-mesh, which is shifted off Γ, lacks the crystal's symmetry. For 107 bulk crystals with that warning, the HSE06 gaps were within 0.1 eV of VASP's. Its effect on the slabs is untested.", "warnings": ["Nothing tests how far the two crystals would react in time, or whether this interface could be grown. Other faces, endings or oxygen contents can give very different values."], "caution": "Some of these results are doubtful; see the notes after them.", "substrate": {"formula": "Mg3NF3", "space_group": "Pm-3m", "lattice_lengths_A": [4.181, 4.181, 4.181], "face": "(100)", "cells_in_the_ending": 1, "outer_planes_before_relaxing": "Mg₂NF, MgF₂ at 2.1 Å", "on_the_relaxed_bare_face": "each element's outermost atom lies at a depth of 0.0 Å for F, 0.2 Å for Mg and 0.2 Å for N", "hse06_gap_eV": 5.48, "r2scan_rvv10_gap_without_spin_orbit_coupling_eV": 4.52, "spin_orbit_coupling_included": false, "bare_ionisation_energy_eV": 6.04, "bare_electron_affinity_eV": 0.56}, "film": {"formula": "Ge4As2Te7", "space_group": "R-3m", "lattice_lengths_A": [4.142, 4.142, 70.963], "face": "(0001)", "cells_in_the_ending": 1, "outer_planes_before_relaxing": "Te, As at 1.5 Å", "on_the_relaxed_bare_face": "each element's outermost atom lies at a depth of 0.0 Å for Te, 1.5 Å for As and 5.1 Å for Ge", "note": "The lattice lengths are the unstrained crystal's, and the bare levels the strained film's.", "hse06_gap_eV": 0.12, "r2scan_rvv10_gap_without_spin_orbit_coupling_eV": 0.11, "spin_orbit_coupling_included": true, "bare_ionisation_energy_eV": 4.45, "bare_electron_affinity_eV": 4.33}, "fit": "6 cells of Ge₄As₂Te₇(0001) on 5 of Mg₃NF₃(100), with [1-210] along [010], in 87.4 Å² and 253 atoms; the film is strained by +0.9% and −2.9% in the plane and +1.3% along its normal", "values": {"valence_offset_eV": 1.84, "conduction_offset_eV": -3.52, "work_of_separation_J_per_m2": 0.35, "shortest_distance_across_A": 3.33, "interface_dipole_eV": 0.27, "alignment": "straddling (type I), with the lower conduction edge in Ge₄As₂Te₇ and the higher valence edge in Ge₄As₂Te₇"}, "standard_errors": {}, "definitions": {"valence_offset_eV": "The film's valence edge less the substrate's.", "conduction_offset_eV": "The film's conduction edge less the substrate's.", "work_of_separation_J_per_m2": "The energy to part the interface into two relaxed slabs, with the film still strained.", "shortest_distance_across_A": "The shortest distance between an atom of the substrate and one of the film.", "interface_dipole_eV": "How far joining raises the film's levels against the substrate's, from where a common vacuum level puts them."}, "search": ["the learned potential PET-MAD, with D3's dispersion, relaxed 32 placings of 2 pairs of endings, and has a work of separation of 0.42 J/m² for this one", "Mg₃NF₃ ends, before relaxing and in one cell of its face, in Mg₂NF, MgF₂ at 2.1 Å", "Ge₄As₂Te₇ ends, before relaxing and in one cell of its face, in Te, As at 1.5 Å"], "other_endings": ["in the same DFT with Mg₃NF₃ ending in MgF₂, Mg₂NF at 2.1 Å, which ranks 0.07 J/m² behind: valence offset +0.79 eV, conduction offset −4.57 eV, dipole −0.06 eV and work of separation 0.28 J/m², with a bare ionisation energy of 5.32 eV for Mg₃NF₃ and Te–F nearest across (its joined cell's furthest atom, of As, moved 0.14 Å)"], "bonding": "shortest distance across 3.33 Å (Te–Mg, the film's atom first); contacts within 1.17 times their covalent radii and 0.7 Å of both atoms' shortest: none", "structure": {"cell_A": [[4.181, 0.0, 0.0], [0.0, 20.906, 0.0], [0.0, 0.0, 56.0]], "symbols": "Mg F F Mg Mg N F Mg F F Mg Mg N F Mg F F Mg Mg N F Mg F F Mg Mg N F Mg F F Mg Mg N F Mg F F Mg Mg N F Mg F F Mg Mg N F Mg F F Mg Mg N F Mg F F Mg Mg N F Mg F F Mg Mg N F Mg F F Mg Mg N F Mg F F Mg Mg N F Mg F F Mg Mg N F Mg F F Mg Mg N F Mg F F Mg Mg N F Mg F F Mg Mg N F Mg F F Mg Mg N F Mg F F Mg Mg N F Mg F F Mg Mg N F Mg F F Mg Mg N F Mg F F Mg Mg N F Mg F F Mg Mg N F Mg F F Mg Mg N F Mg F F Mg Mg N F Mg F F Mg Mg N F Te As Te Ge Te Ge Te Ge Te Ge Te As Te Te As Te Ge Te Ge Te Ge Te Ge Te As Te Te As Te Ge Te Ge Te Ge Te Ge Te As Te Te As Te Ge Te Ge Te Ge Te Ge Te As Te Te As Te Ge Te Ge Te Ge Te Ge Te As Te Te As Te Ge Te Ge Te Ge Te Ge Te As Te", "substrate_atoms": 175, "positions_from_the_learned_potential_A": [[2.09, 2.09, 6.58], [2.08, 20.9, 6.51], [4.18, 2.09, 6.51], [4.18, 2.09, 8.61], [2.09, 20.9, 8.61], [2.09, 2.09, 8.64], [4.18, 20.9, 8.65], [2.09, 2.09, 10.73], [2.09, 20.91, 10.73], [4.18, 2.09, 10.73], [0.0, 2.09, 12.82], [2.09, 0.0, 12.82], [2.09, 2.09, 12.82], [0.0, 0.0, 12.82], [2.09, 2.09, 14.91], [2.09, 0.0, 14.91], [0.0, 2.09, 14.91], [0.0, 2.09, 17.0], [2.09, 0.0, 17.0], [2.09, 2.09, 17.0], [0.0, 0.0, 17.0], [2.09, 2.09, 19.1], [2.09, 0.0, 19.1], [0.0, 2.09, 19.1], [0.01, 2.09, 21.2], [2.09, 20.9, 21.2], [2.1, 2.09, 21.19], [0.0, 0.0, 21.19], [2.11, 2.1, 23.29], [2.1, 20.9, 23.29], [0.02, 2.09, 23.28], [0.03, 2.09, 25.43], [2.1, 0.0, 25.38], [2.12, 2.1, 25.37], [0.01, 0.01, 25.48], [2.09, 6.27, 6.58], [2.08, 4.18, 6.51], [4.18, 6.27, 6.51], [4.18, 6.27, 8.61], [2.09, 4.18, 8.61], [2.09, 6.27, 8.64], [4.18, 4.18, 8.65], [2.09, 6.27, 10.73], [2.09, 4.18, 10.73], [4.18, 6.27, 10.73], [0.0, 6.27, 12.82], [2.09, 4.18, 12.82], [2.09, 6.27, 12.82], [0.0, 4.18, 12.82], [2.09, 6.27, 14.91], [2.09, 4.18, 14.91], [0.0, 6.27, 14.91], [0.0, 6.27, 17.0], [2.09, 4.18, 17.0], [2.09, 6.27, 17.0], [0.0, 4.18, 17.0], [2.09, 6.27, 19.1], [2.09, 4.18, 19.1], [0.0, 6.27, 19.1], [0.0, 6.27, 21.21], [2.09, 4.19, 21.2], [2.09, 6.28, 21.19], [0.0, 4.19, 21.19], [2.09, 6.29, 23.31], [2.1, 4.19, 23.28], [4.18, 6.29, 23.3], [4.18, 6.27, 25.47], [2.11, 4.18, 25.39], [2.09, 6.28, 25.4], [0.02, 4.17, 25.43], [2.09, 10.45, 6.58], [2.08, 8.36, 6.51], [4.18, 10.45, 6.51], [4.18, 10.45, 8.61], [2.09, 8.36, 8.61], [2.09, 10.45, 8.64], [4.18, 8.36, 8.65], [2.09, 10.45, 10.73], [2.09, 8.36, 10.73], [4.18, 10.45, 10.73], [0.0, 10.45, 12.82], [2.09, 8.36, 12.82], [2.09, 10.45, 12.82], [0.0, 8.36, 12.82], [2.09, 10.45, 14.91], [2.09, 8.36, 14.91], [0.0, 10.45, 14.91], [0.0, 10.45, 17.0], [2.09, 8.36, 17.0], [2.09, 10.45, 17.0], [0.0, 8.36, 17.0], [2.09, 10.45, 19.1], [2.09, 8.36, 19.1], [0.0, 10.45, 19.1], [0.0, 10.45, 21.2], [2.09, 8.36, 21.2], [2.09, 10.45, 21.18], [0.0, 8.36, 21.19], [2.09, 10.44, 23.29], [2.08, 8.37, 23.29], [4.18, 10.44, 23.28], [4.18, 10.47, 25.39], [2.08, 8.38, 25.49], [2.09, 10.46, 25.37], [4.16, 8.37, 25.52], [2.09, 14.63, 6.58], [2.08, 12.54, 6.51], [4.18, 14.63, 6.51], [4.18, 14.63, 8.61], [2.09, 12.54, 8.61], [2.09, 14.63, 8.64], [4.18, 12.54, 8.65], [2.09, 14.63, 10.73], [2.09, 12.54, 10.73], [4.18, 14.63, 10.73], [0.0, 14.63, 12.82], [2.09, 12.54, 12.82], [2.09, 14.63, 12.82], [0.0, 12.54, 12.82], [2.09, 14.63, 14.91], [2.09, 12.54, 14.91], [0.0, 14.63, 14.91], [0.0, 14.63, 17.0], [2.09, 12.54, 17.0], [2.09, 14.63, 17.0], [0.0, 12.54, 17.0], [2.09, 14.63, 19.1], [2.09, 12.54, 19.1], [0.0, 14.63, 19.1], [0.0, 14.64, 21.2], [2.09, 12.54, 21.2], [2.09, 14.64, 21.18], [0.0, 12.54, 21.19], [2.09, 14.64, 23.29], [2.09, 12.54, 23.27], [0.0, 14.66, 23.28], [0.01, 14.63, 25.39], [2.1, 12.54, 25.39], [2.1, 14.62, 25.37], [0.02, 12.55, 25.35], [2.09, 18.81, 6.58], [2.08, 16.72, 6.51], [4.18, 18.81, 6.51], [4.18, 18.81, 8.61], [2.09, 16.72, 8.61], [2.09, 18.81, 8.64], [4.18, 16.72, 8.65], [2.09, 18.81, 10.73], [2.09, 16.72, 10.73], [4.18, 18.81, 10.73], [0.0, 18.82, 12.82], [2.09, 16.72, 12.82], [2.09, 18.82, 12.82], [0.0, 16.72, 12.82], [2.09, 18.82, 14.91], [2.09, 16.72, 14.91], [0.0, 18.82, 14.91], [0.0, 18.82, 17.0], [2.09, 16.72, 17.0], [2.09, 18.82, 17.0], [0.0, 16.72, 17.0], [2.09, 18.82, 19.1], [2.09, 16.72, 19.1], [0.0, 18.82, 19.1], [0.0, 18.82, 21.21], [2.09, 16.73, 21.2], [2.09, 18.81, 21.19], [0.0, 16.73, 21.18], [2.09, 18.8, 23.31], [2.09, 16.72, 23.3], [4.18, 18.81, 23.3], [0.0, 18.82, 25.48], [2.09, 16.72, 25.47], [2.09, 18.82, 25.4], [4.17, 16.72, 25.54], [3.38, 5.42, 49.49], [3.21, 3.09, 47.93], [1.29, 4.21, 46.07], [3.23, 5.32, 44.38], [3.41, 3.01, 42.57], [1.14, 4.16, 40.83], [3.42, 5.32, 39.05], [3.23, 3.0, 37.27], [1.32, 4.16, 35.53], [1.14, 1.83, 33.72], [3.38, 2.95, 32.03], [1.04, 4.04, 30.16], [1.14, 1.73, 28.59], [1.29, 1.94, 49.49], [1.12, 20.51, 47.93], [3.38, 0.72, 46.07], [1.14, 1.84, 44.38], [1.32, 20.43, 42.57], [3.23, 0.67, 40.83], [1.33, 1.84, 39.05], [1.14, 20.42, 37.27], [3.41, 0.67, 35.53], [3.23, 19.25, 33.72], [1.22, 20.4, 32.05], [3.42, 0.55, 30.15], [3.43, 19.13, 28.62], [3.38, 19.36, 49.49], [3.21, 17.03, 47.93], [1.29, 18.15, 46.07], [3.23, 19.26, 44.38], [3.41, 16.94, 42.57], [1.14, 18.1, 40.83], [3.42, 19.26, 39.05], [3.23, 16.93, 37.27], [1.32, 18.1, 35.53], [1.14, 15.77, 33.72], [3.4, 16.89, 32.03], [1.14, 17.99, 30.19], [1.33, 15.75, 28.6], [1.29, 15.88, 49.49], [1.12, 13.55, 47.93], [3.38, 14.66, 46.07], [1.14, 15.78, 44.38], [1.32, 13.46, 42.57], [3.23, 14.61, 40.83], [1.33, 15.78, 39.05], [1.14, 13.45, 37.27], [3.41, 14.61, 35.53], [3.23, 12.28, 33.72], [1.31, 13.42, 32.0], [3.21, 14.52, 30.15], [3.36, 12.2, 28.62], [3.38, 12.39, 49.49], [3.21, 10.06, 47.93], [1.29, 11.18, 46.07], [3.23, 12.29, 44.38], [3.41, 9.98, 42.57], [1.14, 11.13, 40.83], [3.42, 12.29, 39.05], [3.23, 9.96, 37.27], [1.32, 11.13, 35.53], [1.14, 8.8, 33.72], [3.38, 9.93, 32.0], [1.17, 11.02, 30.14], [1.33, 8.69, 28.63], [1.29, 8.91, 49.49], [1.12, 6.58, 47.93], [3.38, 7.69, 46.07], [1.14, 8.81, 44.38], [1.32, 6.49, 42.57], [3.23, 7.64, 40.83], [1.33, 8.81, 39.05], [1.14, 6.48, 37.27], [3.41, 7.64, 35.53], [3.23, 5.31, 33.72], [1.3, 6.43, 32.02], [3.22, 7.51, 30.17], [3.36, 5.23, 28.58]], "relaxed_positions_A": [[2.09, 2.09, 6.58], [2.08, 20.9, 6.51], [4.18, 2.09, 6.51], [4.18, 2.09, 8.61], [2.09, 20.9, 8.61], [2.09, 2.09, 8.64], [4.18, 20.9, 8.65], [2.09, 2.09, 10.73], [2.09, 20.91, 10.73], [4.18, 2.09, 10.73], [0.0, 2.09, 12.82], [2.09, 0.0, 12.82], [2.09, 2.09, 12.82], [0.0, 0.0, 12.82], [2.09, 2.09, 14.91], [2.09, 0.0, 14.91], [0.0, 2.09, 14.91], [0.0, 2.09, 17.0], [2.09, 0.0, 17.0], [2.09, 2.09, 17.0], [0.0, 0.0, 17.0], [2.09, 2.09, 19.1], [2.09, 0.0, 19.1], [0.0, 2.09, 19.1], [0.0, 2.09, 21.19], [2.09, 20.9, 21.2], [2.09, 2.09, 21.19], [0.0, -0.0, 21.2], [2.1, 2.09, 23.28], [2.09, 20.9, 23.3], [0.01, 2.09, 23.29], [0.01, 2.09, 25.4], [2.09, 0.0, 25.4], [2.1, 2.09, 25.37], [0.0, 0.01, 25.53], [2.09, 6.27, 6.58], [2.08, 4.18, 6.51], [4.18, 6.27, 6.51], [4.18, 6.27, 8.61], [2.09, 4.18, 8.61], [2.09, 6.27, 8.64], [4.18, 4.18, 8.65], [2.09, 6.27, 10.73], [2.09, 4.18, 10.73], [4.18, 6.27, 10.73], [0.0, 6.27, 12.82], [2.09, 4.18, 12.82], [2.09, 6.27, 12.82], [0.0, 4.18, 12.82], [2.09, 6.27, 14.91], [2.09, 4.18, 14.91], [0.0, 6.27, 14.91], [0.0, 6.27, 17.0], [2.09, 4.18, 17.0], [2.09, 6.27, 17.0], [0.0, 4.18, 17.0], [2.09, 6.27, 19.1], [2.09, 4.18, 19.1], [0.0, 6.27, 19.1], [0.0, 6.27, 21.2], [2.09, 4.18, 21.2], [2.09, 6.27, 21.2], [0.0, 4.18, 21.2], [2.09, 6.28, 23.3], [2.1, 4.19, 23.3], [4.18, 6.27, 23.31], [4.18, 6.27, 25.45], [2.1, 4.18, 25.4], [2.09, 6.27, 25.41], [0.01, 4.17, 25.49], [2.09, 10.45, 6.58], [2.08, 8.36, 6.51], [4.18, 10.45, 6.51], [4.18, 10.45, 8.61], [2.09, 8.36, 8.61], [2.09, 10.45, 8.64], [4.18, 8.36, 8.65], [2.09, 10.45, 10.73], [2.09, 8.36, 10.73], [4.18, 10.45, 10.73], [0.0, 10.45, 12.82], [2.09, 8.36, 12.82], [2.09, 10.45, 12.82], [0.0, 8.36, 12.82], [2.09, 10.45, 14.91], [2.09, 8.36, 14.91], [0.0, 10.45, 14.91], [0.0, 10.45, 17.0], [2.09, 8.36, 17.0], [2.09, 10.45, 17.0], [0.0, 8.36, 17.0], [2.09, 10.45, 19.1], [2.09, 8.36, 19.1], [0.0, 10.45, 19.1], [0.0, 10.45, 21.19], [2.09, 8.36, 21.2], [2.09, 10.45, 21.19], [0.0, 8.36, 21.2], [2.09, 10.44, 23.29], [2.09, 8.36, 23.31], [4.18, 10.44, 23.29], [4.18, 10.46, 25.39], [2.09, 8.37, 25.45], [2.09, 10.46, 25.38], [4.17, 8.36, 25.54], [2.09, 14.63, 6.58], [2.08, 12.54, 6.51], [4.18, 14.63, 6.51], [4.18, 14.63, 8.61], [2.09, 12.54, 8.61], [2.09, 14.63, 8.64], [4.18, 12.54, 8.65], [2.09, 14.63, 10.73], [2.09, 12.54, 10.73], [4.18, 14.63, 10.73], [0.0, 14.63, 12.82], [2.09, 12.54, 12.82], [2.09, 14.63, 12.82], [0.0, 12.54, 12.82], [2.09, 14.63, 14.91], [2.09, 12.54, 14.91], [0.0, 14.63, 14.91], [0.0, 14.63, 17.0], [2.09, 12.54, 17.0], [2.09, 14.63, 17.0], [0.0, 12.54, 17.0], [2.09, 14.63, 19.1], [2.09, 12.54, 19.1], [0.0, 14.63, 19.1], [0.0, 14.64, 21.19], [2.09, 12.54, 21.2], [2.09, 14.64, 21.19], [0.0, 12.54, 21.19], [2.09, 14.64, 23.29], [2.09, 12.55, 23.28], [0.0, 14.65, 23.3], [0.0, 14.63, 25.41], [2.1, 12.54, 25.39], [2.09, 14.63, 25.39], [0.01, 12.55, 25.42], [2.09, 18.81, 6.58], [2.08, 16.72, 6.51], [4.18, 18.81, 6.51], [4.18, 18.81, 8.61], [2.09, 16.72, 8.61], [2.09, 18.81, 8.64], [4.18, 16.72, 8.65], [2.09, 18.81, 10.73], [2.09, 16.72, 10.73], [4.18, 18.81, 10.73], [0.0, 18.82, 12.82], [2.09, 16.72, 12.82], [2.09, 18.82, 12.82], [0.0, 16.72, 12.82], [2.09, 18.82, 14.91], [2.09, 16.72, 14.91], [0.0, 18.82, 14.91], [0.0, 18.82, 17.0], [2.09, 16.72, 17.0], [2.09, 18.82, 17.0], [0.0, 16.72, 17.0], [2.09, 18.82, 19.1], [2.09, 16.72, 19.1], [0.0, 18.82, 19.1], [0.0, 18.81, 21.2], [2.09, 16.73, 21.2], [2.09, 18.81, 21.2], [0.0, 16.73, 21.2], [2.09, 18.81, 23.3], [2.09, 16.72, 23.31], [4.18, 18.81, 23.31], [0.0, 18.82, 25.45], [2.09, 16.72, 25.45], [2.09, 18.82, 25.4], [4.18, 16.72, 25.57], [3.37, 5.44, 49.58], [3.19, 3.11, 48.01], [1.27, 4.22, 46.16], [3.21, 5.34, 44.47], [3.39, 3.02, 42.66], [1.12, 4.17, 40.92], [3.4, 5.34, 39.14], [3.22, 3.01, 37.36], [1.3, 4.17, 35.62], [1.12, 1.84, 33.8], [3.37, 2.96, 32.1], [1.01, 4.03, 30.25], [1.23, 1.73, 28.69], [1.28, 1.95, 49.58], [1.1, 20.53, 48.01], [3.36, 0.74, 46.16], [1.12, 1.85, 44.47], [1.3, 20.44, 42.66], [3.21, 0.69, 40.92], [1.31, 1.85, 39.14], [1.13, 20.43, 37.36], [3.39, 0.69, 35.62], [3.21, 19.26, 33.8], [1.26, 20.41, 32.12], [3.27, 0.55, 30.22], [3.39, 19.14, 28.67], [3.37, 19.37, 49.58], [3.19, 17.04, 48.01], [1.27, 18.16, 46.16], [3.21, 19.27, 44.47], [3.39, 16.96, 42.66], [1.12, 18.11, 40.92], [3.4, 19.27, 39.14], [3.22, 16.95, 37.36], [1.3, 18.11, 35.62], [1.12, 15.78, 33.8], [3.38, 16.91, 32.11], [1.05, 17.97, 30.26], [1.3, 15.73, 28.65], [1.28, 15.89, 49.58], [1.1, 13.56, 48.01], [3.36, 14.67, 46.16], [1.12, 15.79, 44.47], [1.3, 13.47, 42.66], [3.21, 14.62, 40.92], [1.31, 15.79, 39.14], [1.13, 13.46, 37.36], [3.39, 14.62, 35.62], [3.21, 12.3, 33.8], [1.29, 13.43, 32.07], [3.15, 14.5, 30.22], [3.35, 12.2, 28.69], [3.37, 12.41, 49.58], [3.19, 10.07, 48.01], [1.27, 11.19, 46.16], [3.21, 12.31, 44.47], [3.39, 9.99, 42.66], [1.12, 11.14, 40.92], [3.4, 12.3, 39.14], [3.22, 9.98, 37.36], [1.3, 11.14, 35.62], [1.12, 8.81, 33.8], [3.37, 9.94, 32.09], [1.1, 11.0, 30.23], [1.3, 8.7, 28.69], [1.28, 8.92, 49.58], [1.1, 6.59, 48.01], [3.36, 7.7, 46.16], [1.12, 8.82, 44.47], [1.3, 6.5, 42.66], [3.21, 7.66, 40.92], [1.31, 8.82, 39.14], [1.13, 6.49, 37.36], [3.39, 7.66, 35.62], [3.21, 5.33, 33.8], [1.28, 6.45, 32.1], [3.16, 7.5, 30.23], [3.36, 5.23, 28.64]], "largest_force_eV_per_A": 0.009}, "notes_on_the_results": {"warnings": ["Spin–orbit coupling may close or invert Ge₄As₂Te₇'s gap, so its edges may be out by a few tenths of an eV.", "The comparison with measurements had no search of the whole zone, and took every spin–orbit shift from r²SCAN, so it doesn't test how the edges of Ge₄As₂Te₇ are found here."]}, "run_times": ["structure search with the learned potential PET-MAD and D3 (253 atoms): 435 s on 16 vCPUs (AMD EPYC).", "r²SCAN+rVV10 potentials and edges of a bulk crystal in our DFT code, 2 runs (7 to 13 atoms): 8 to 17 s each on 16 vCPUs (AMD EPYC, Intel Xeon).", "HSE06 band edges of a bulk crystal in our DFT code, 2 runs (7 to 13 atoms): 4 to 43 s each on 16 vCPUs (AMD EPYC, Intel Xeon).", "r²SCAN+rVV10 relaxation of a slab in our DFT code, 5 runs (78 to 253 atoms): 103 to 2,340 s each on 16 vCPUs (AMD EPYC, Intel Xeon).", "r²SCAN+rVV10 single point of a slab in our DFT code, 4 runs (78 to 253 atoms): 105 to 945 s each on 16 vCPUs (AMD EPYC, Intel Xeon).", "r²SCAN+rVV10 single point of a slab in our DFT code (253 atoms): 341 s on 60 vCPUs (AMD EPYC).", "HSE06 band edges of Mg₃NF₃, at listed points and over the zone, in our DFT code (7 atoms): 12 s on 16 vCPUs (Intel Xeon).", "HSE06 band edges of Ge₄As₂Te₇, at listed points and over the zone, in our DFT code (13 atoms): 103 s on 16 vCPUs (AMD EPYC).", "HSE06 band edges of Ge₄As₂Te₇ over the zone, without and with spin–orbit coupling, each started from r²SCAN, in our DFT code (13 atoms): 436 s on 16 vCPUs (Intel Xeon)."]}